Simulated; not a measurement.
{"formula": "YCm5N6", "space_group": "C2/m", "property": "magnetic ground state among collinear orders", "method": {"name": "r²SCAN", "program": "dft", "known_error": "On compounds of Ce, Yb and the actinides in our tests, it told rightly whether a magnet has a net moment or is an antiferromagnet in 29 of 41, and gave moments to 30 of 43 that have no magnetic order."}, "notes": ["The moments are spins alone, and a site's is that within a sphere whose radius is about 0.4 of its atom's shortest bond.", "A label such as Cm1 counts that element's sites, in the structure's order.", "The values with spin–orbit coupling rest on a further run, with no atom moved and the spins started along c. All the others leave it out.", "The polarisation is averaged over about 0.1 eV.", "Nearly all the compounds of Cm from which the hull is built are copies of like elements' compounds, so a missing competing phase is likelier than usual.", "r²SCAN can choose the wrong magnetic order in a metal."], "caution": "Some of these results are doubtful; see the notes after them.", "values": {"magnetic_order": "ferromagnetic", "kind_of_order_is_decided_in_this_method": true, "net_moment_μB_per_formula_unit": 34.98, "magnetisation_T": 2.16, "site_moments_μB": {"Y": 0.06, "Cm1": 6.5, "Cm2": 6.5, "Cm3": 6.49, "N1": -0.13, "N2": -0.13}, "spin_polarisation_at_fermi_level_percent": 61, "with_spin_orbit": {"sizes_of_spin_moments_μB": {"Cm": 6.3}, "net_spin_moment_μB_per_formula_unit": 34.07}, "without_it_on_the_same_k_points": {"sizes_of_spin_moments_μB": {"Cm": 6.5}, "net_spin_moment_μB_per_formula_unit": 35.0}, "list_of_orders": [{"order": "parallel spins", "energy_meV_per_magnetic_atom": 0}, {"order": "spins opposed in none of the Cm3–Cm3 pairs at 3.53 Å, 1/3 of the Cm1–Cm3 pairs at 3.55 Å, half of the Cm1–Cm2 pairs at 3.55 Å, half of the Cm2–Cm3 pairs at 5.01 Å and none of the Cm1–Cm2 pairs at 5.01 Å", "energy_meV_per_magnetic_atom": 15.5}, {"order": "spins opposed in all of the Cm3–Cm3 pairs at 3.53 Å, 2/3 of the Cm1–Cm3 pairs at 3.55 Å, half of the Cm1–Cm2 pairs at 3.55 Å, none of the Cm2–Cm3 pairs at 5.01 Å and none of the Cm1–Cm2 pairs at 5.01 Å", "energy_meV_per_magnetic_atom": 16.1}, {"order": "spins opposed in none of the Cm3–Cm3 pairs at 3.53 Å, none of the Cm1–Cm3 pairs at 3.55 Å, all of the Cm1–Cm2 pairs at 3.55 Å, all of the Cm2–Cm3 pairs at 5.01 Å and all of the Cm1–Cm2 pairs at 5.01 Å", "energy_meV_per_magnetic_atom": 40}]}, "structure": {"cell": {"a": 6.14, "b": 10.637, "c": 6.139, "beta": 109.46}, "sites": [["Y", "2a", 0, 0, 0], ["Cm", "2d", 0, 0.5, 0.5], ["Cm", "4g", 0, 0.3332, 0], ["Cm", "4h", 0, 0.1659, 0.5], ["N", "4i", 0.2462, 0, 0.7518], ["N", "8j", 0.247, 0.1645, 0.2474]], "relaxed_in": "r²SCAN", "starting_structure": "a guess, made by putting other elements into another crystal's structure, with its cell estimated from like compounds, by learned potentials and a fit to DFT's volumes"}, "ground_state": {"method": "r²SCAN", "program": "dft", "energy_above_hull_meV_per_atom": 7}, "notes_on_the_results": {"notes": ["By their coarse meshes of k-points, the list's energies can be several meV off.", "The pairs that N bridges at over 140° are Cm–N–Cm at 5.01 Å (179°).", "This is the lowest state found from 27 collinear starts. The list's distances and energies, per Cm, are from rougher runs with fewer k-points, on the structure relaxed from parallel spins. With the two compared states relaxed and with the full k-points, the best other state of short period (spins opposed in all of the Cm3–Cm3 pairs at 3.53 Å, 2/3 of Cm1–Cm3 at 3.55 Å, half of Cm1–Cm2 at 3.55 Å, none of Cm2–Cm3 at 5.01 Å and none of Cm1–Cm2 at 5.01 Å) lies 15.2 meV per Cm higher. An order that turns over less often, as with two layers up and two down, or unevenly, as with one spin in four, lies closer to parallel spins, at +13.8 meV per Cm with the full k-points, but isn't counted as the best other state. The list leaves out further states, from +16.8 up.", "It isn't a half-metal: the minority spin has a gap of 1.44 eV, but the Fermi level lies 0.06 eV above it."]}}